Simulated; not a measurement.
{"formula": "Lu5Y3O12", "space_group": "I2_12_12_1", "property": "Bader charges", "method": {"name": "r²SCAN, with Bader's analysis of the density", "program": "our DFT code", "known_error": "In our tests on over 100 crystals, our DFT code's and VASP's mean charges of an element differed by 0.01 e in the median, and by about 0.3 e at most, in perchlorates, where our DFT code's match a calculation with all the electrons."}, "notes": ["A Bader charge is not an oxidation state: in a salt it's usually smaller, and in an alloy it also counts how the atoms share the space.", "Our own script averages the atoms' charges, and gives any maximum of the density on a bond between two like atoms of a non-metal or metalloid to those atoms.", "The remaining notes are on the crystal's structure and ground state.", "The gap in r²SCAN is typically 20 to 30% too narrow, by our tests."], "values": {"mean_charges_e": {"Lu": 2.18, "Y": 2.22, "O": -1.46}, "mean_basin_volumes_Å3": {"Lu": 12.4, "Y": 12.7, "O": 15.4}}, "structure": {"cell": {"a": 10.451, "b": 10.452, "c": 10.448}, "sites": [["Lu", "4a", 0.2169, 0, 0.25], ["Lu", "4a", 0.7183, 0, 0.25], ["Lu", "4b", 0.25, 0.7181, 0], ["Lu", "4c", 0, 0.25, 0.2828], ["Lu", "4c", 0, 0.25, 0.7809], ["Y", "4b", 0.25, 0.2187, 0], ["Y", "8d", -0.0003, 0.4983, 0.501], ["O", "8d", 0.0966, 0.141, 0.1317], ["O", "8d", 0.1002, 0.3556, 0.6301], ["O", "8d", 0.1302, 0.0993, 0.8552], ["O", "8d", 0.1306, 0.4003, 0.357], ["O", "8d", 0.1412, 0.3717, 0.8986], ["O", "8d", 0.1436, 0.1307, 0.4006]], "relaxed_in": "r²SCAN", "starting_structure": "a guess, made by putting other elements into another crystal's structure, and relaxing or resizing it with learned potentials"}, "ground_state": {"method": "r²SCAN", "program": "our DFT code", "energy_above_hull_meV_per_atom": 2, "magnetic_order": "none"}, "run_times": {"this_property": ["Our DFT code, r²SCAN single point with Bader charges (40 atoms, 72 k-points): 44 s on 16 vCPUs (AMD EPYC)."]}}